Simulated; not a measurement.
{"title": "N (adatom) + As (top layer) → N (top layer) + As (adatom), on AlAs(110)", "sort": "incorporation of an adatom", "process": "epitaxy on AlAs from the vapour, or its doping, pretreatment or contamination", "equation": "N (adatom) + As (top layer) → N (top layer) + As (adatom)", "surface": "AlAs(110): unreconstructed, and the face of cleavage rather than the usual one of growth. It is clean.", "series": [{"series": "incorporation of an adatom, as the dopant changes (its sublattice: anion sites; crystal: AlAs; face: (110); cover: none)", "what_changes": "the dopant", "here": "N"}, {"series": "incorporation of an adatom, as the crystal changes (dopant: N; its sublattice: anion sites; face: (110); cover: none)", "what_changes": "the crystal", "here": "AlAs"}], "method": {"slab": "The slab has 5 atomic layers, and was built at the bulk's r²SCAN+rVV10 lattice constants. Its lowest layer is held, as is the underside's ending of H. The top's reconstruction and cover were chosen, and weren't tested against others. For this record DFT relaxed all but the 24 held atoms of the slab's 73 (Al₃₀As₃₀NH₁₂), in a periodic cell of 12.02 by 11.33 Å at 90° (1.36 nm²) that is 22.5 Å high.", "dft": "Plane-wave PAW DFT in our DFT code, with a cutoff of 510 eV (around which the plane waves fade out), a 2×2 mesh of k-points shifted from Γ by 0.5 and 0.5 of a step, Gaussian smearing of 0.02 eV and a dipole correction. Structures were converged on r²SCAN+rVV10's own forces, to 0.03 eV/Å unless a doubt says otherwise, by our optimiser, in which a learned potential only chooses the next point. Each energy is then a single point with a search for lower electronic states, magnetic ones included. The values in HSE06-D3(BJ), rev-vdW-DF2, RPBE and ωB97M-V are such single points on r²SCAN+rVV10's structures, and not those methods' own minima or saddles. RPBE has no dispersion term, so can put a state that dispersion binds, as it does a large adsorbed molecule, far too high.", "search": "Where a state's sites or forms were searched, that was done with the potential PET-MAD (PET-MAD-S 1.6, learned from r²SCAN without spin), with D3(BJ) added. DFT relaxed the lowest few, and its lowest is given, passing over any that were seen to have split or swapped atoms. A lower form may exist."}, "known_errors": ["This sort of energy hasn't been checked against measurements.", "On our structures, mostly of non-metals, VASP's single points repeated 133 of r²SCAN+rVV10's barriers to 0.008 eV on average (1% of their mean size), and 159 reaction energies to 0.012 eV (1%). A finer k-mesh moved such values by under 0.01 eV on average (under 1%), and by 0.17 eV at most.", "Energies are electronic ones, extrapolated to no smearing, with no zero-point, thermal or entropy terms and no spin–orbit coupling. They hold for this slab and coverage, and the slab's size wasn't varied for this case."], "doubts": ["Some of these results are doubtful; see the notes after them."], "values": [{"quantity": "incorporation energy", "definition": "The change in energy as an adatom of N and one As atom of the top layer swap roles, which is negative where that is favoured. Each adatom is in the lowest place that was found near the site, other than those in which it enters the lattice, which can be lower. No path between the two was calculated.", "eV": null, "withheld_because": ["In the starting state the dopant already shares a site of the lattice, so it's no plain adatom."]}], "states": {"about": "All of these are r²SCAN+rVV10's, unless a key names another method. An atom's number is its place in the cell, and a bonded neighbour is any atom within about 1.3 times the sum of the covalent radii, which at a saddle can be a mere contact. Atoms' moments are Hirshfeld's. A slab's gap and edges are those of the whole thin slab at its k-points, surface states and underside included, so they aren't the material's own. Those points omit Γ, so they can overstate even the slab's gap, and serve only to compare states. The dipole is the whole cell's, and is positive where its positive end is on top.", "each": [{"state": "N as an adatom", "formula": "Al₃₀As₃₀NH₁₂", "forms_relaxed_by_dft": 3, "bonded_neighbours_Å": {"N73": "Al9 1.83, Al7 1.83, As6 1.94", "As4": "Al16 2.47, Al8 2.51, Al7 2.53"}, "bader_charges_e": {"N73": -2.03, "As4": -1.85}, "moments_muB": {"cell": 1.0, "As6": 0.6}, "gap_eV": {"r²SCAN+rVV10": 0.86, "HSE06-D3(BJ)": 1.38}, "band_edges_from_the_vacuum_eV": {"r²SCAN+rVV10": {"highest_filled": -5.33, "lowest_empty": -4.48}, "HSE06-D3(BJ)": {"highest_filled": -5.61, "lowest_empty": -4.23}}, "dipole_e_Å": 0.05, "positions_Å": "As4 1.77 4.11 15.50; As6 -2.14 3.23 15.64; Al7 -0.32 5.40 14.94; Al8 3.96 5.18 14.93; Al9 -3.81 5.46 15.00; Al16 1.96 2.83 13.40; N73 -2.06 5.15 15.45"}, {"state": "N in the top layer, and the As atom that it displaced as an adatom nearby", "formula": "Al₃₀As₃₀NH₁₂", "forms_relaxed_by_dft": 8, "bonded_neighbours_Å": {"As73": "Al9 2.40, As5 2.42", "N4": "Al8 1.80, Al7 1.81, Al16 1.85"}, "bader_charges_e": {"As73": -0.65, "N4": -2.42}, "moments_muB": {"cell": 1.0, "As73": 0.69}, "gap_eV": {"r²SCAN+rVV10": 1.24, "HSE06-D3(BJ)": 1.68}, "band_edges_from_the_vacuum_eV": {"r²SCAN+rVV10": {"highest_filled": -5.4, "lowest_empty": -4.15}, "HSE06-D3(BJ)": {"highest_filled": -5.61, "lowest_empty": -3.94}}, "dipole_e_Å": 0.1, "positions_Å": "N4 1.86 4.24 14.58; As5 5.43 3.78 15.58; Al7 12.25 5.02 14.65; Al8 3.50 4.97 14.71; Al9 8.40 5.49 15.19; Al16 1.94 2.86 13.35; As73 6.45 5.73 16.59"}]}, "notes_on_the_results": {"doubts": ["The slab is bonded otherwise in the state “N in the top layer, and the As atom that it displaced as an adatom nearby” than in “N as an adatom” (As5–Al9 parted), so the energy between them includes that rebuilding."]}, "run_times": ["relaxations with the learned potential PET-MAD and D3(BJ), 2 runs (73 atoms): 123 to 128 s each on 8 vCPUs (AMD EPYC).", "r²SCAN+rVV10 relaxation in our DFT code, with the learned potential PET-MAD choosing the steps, 11 runs (73 atoms): 166 to 488 s each on 16 vCPUs (AMD EPYC, Intel Xeon).", "r²SCAN+rVV10 single point in our DFT code, with a search for lower electronic states, 11 runs (73 atoms): 119 to 463 s each on 16 vCPUs (AMD EPYC, Intel Xeon).", "rev-vdW-DF2 single point in our DFT code, with a search for lower electronic states, 2 runs (73 atoms): 75 to 109 s each on 16 vCPUs (AMD EPYC, Intel Xeon).", "RPBE single point in our DFT code, with a search for lower electronic states, 2 runs (73 atoms): 73 to 151 s each on 16 vCPUs (AMD EPYC, Intel Xeon).", "HSE06-D3(BJ) single point in our DFT code, with a search for lower electronic states, 2 runs (73 atoms): 429 to 517 s each on 16 vCPUs (AMD EPYC).", "ωB97M-V single point in our DFT code, with a search for lower electronic states (73 atoms): 1,829 s on 16 vCPUs (AMD EPYC)."]}